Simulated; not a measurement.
{"material": "Pm-3m LaSn₃(110) on Pbcn AlTaO₄(010)", "family": "metals on semiconductors and insulators", "design": {"substrate": "AlTaO4", "film": "LaSn3", "fit": 1}, "method": "One abrupt interface between two stoichiometric slabs in vacuum, at 0 K, with the film strained to the substrate. Indices are on the axes of each space group's standard setting. Each crystal was relaxed beforehand in r²SCAN+rVV10 in VASP. The learned potential PET-MAD ranked its faces and endings, and with D3 chose the arrangement, and but for magnetic metals and some other magnets set the film's thinning and inner displacements and each slab's far face, which DFT holds as they are. r²SCAN+rVV10 in our DFT code (PAW, 480 eV, dipole correction) relaxed up to 6 Å on each side of the interface, and the same atoms of each slab alone, for up to three pairs of endings. The values are those of the pair with the highest work of separation less the cost of its two cuts, which is the potential's less what the bare slabs gain in DFT. Band edges are those of the unstrained bulk crystals in HSE06, plus any spin–orbit shift from r²SCAN in VASP, lined up by the atoms' potentials in each slab's middle, and followed to the interface along any field there.", "check_against_measurements": {"summary": "The barriers were compared with published measurements on 249 pairs, whatever face was measured and with a pair's two barriers related by its measured gap, and were 0.45 eV off for electrons and 0.53 for holes (root mean square), with the largest misses on wide gaps. Their differences between two substrates under one metal beat predicting none, though for electrons only narrowly without the gaps of over 5 eV, but those between two metals on one substrate didn't: they were 0.44 eV off against 0.38, though 70% of those measured at 0.2 eV or more had the right sign. The works were compared with those of 62 pairs, mostly from liquid drops on ceramics or glass and then raised by 28% (the median by which the solid metals' calculated surface energies exceed their liquids' measured surface tensions), and were 0.76 J/m² too high on average, most of all on nitrides, SiC and diamond, and their differences were worse than predicting none (1.04 against 0.54 J/m²). The dipole is unchecked. Where two metals' barriers were calculated to differ by 0.65 eV or more, the measured difference was typically a third of that, so a ranking of metals is the calculation's, and may not hold in real contacts. The 25 electron barriers that were calculated at 0.6 eV or less, with 1.5 eV or more for holes, were 0.5 eV too low on average. About a fifth of the library was added after this comparison: most of its magnets, ordered alloys and semimetals, every crystal of over 24 atoms, and those with Pr, Nd or a noble gas. Eleven electron barriers with those metals, seven of them Cr's, were then 0.77 eV off, or 0.43 without Cr on BN, which was 2.2 eV too low. Three more were stopped unfinished.", "properties": {"electron barrier": {"bar": "missed, with an error in a change of substrate of 0.63 eV, against a bar of 0.40 and 1.31 for predicting no change", "least_change_taken_as_resolved": "0.65 eV"}, "hole barrier": {"bar": "missed, with an error in a change of substrate of 0.80 eV, against a bar of 0.40 and 1.71 for predicting no change", "least_change_taken_as_resolved": "0.8 eV"}}, "failed": {"a barrier's change between two metals on one substrate": "an error of 0.44 eV, against a bar of 0.40 and 0.38 for predicting no change", "work of separation": "an error in a change of 1.04 J/m², against a bar of 0.45 and 0.54 for predicting no change"}}, "known_limit": "Against measurements of liquid metals on crystals with a gap, this method's works of separation did worse than predicting no change. They are those of ideal, clean faces, and can be many times the measured ones, above all on diamond, SiC and nitrides.", "warnings": ["Nothing tests how far the two crystals would react in time, or whether this interface could be grown. Other faces, endings or oxygen contents can give very different values."], "substrate": {"formula": "AlTaO4", "space_group": "Pbcn", "lattice_lengths_A": [4.462, 11.259, 4.749], "face": "(010)", "cells_in_the_ending": 1, "outer_planes_before_relaxing": "AlO₂, TaO₂ at 1.4 Å, TaO₂ at 2.9 Å", "on_the_relaxed_bare_face": "each element's outermost atom lies at a depth of 0.0 Å for O, 0.4 Å for Al and 1.2 Å for Ta", "hse06_gap_eV": 4.98, "r2scan_rvv10_gap_without_spin_orbit_coupling_eV": 3.94, "spin_orbit_coupling_included": true, "bare_ionisation_energy_eV": 7.74, "bare_electron_affinity_eV": 2.75}, "film": {"formula": "LaSn3", "space_group": "Pm-3m", "lattice_lengths_A": [4.781, 4.781, 4.781], "face": "(110)", "cells_in_the_ending": 1, "outer_planes_before_relaxing": "LaSn, Sn₂ at 1.7 Å", "on_the_relaxed_bare_face": "each element's outermost atom lies at a depth of 0.0 Å for Sn and 0.3 Å for La", "note": "The lattice lengths are the unstrained crystal's, and the bare levels the strained film's.", "bare_work_function_eV": 3.33}, "fit": "2 cells of LaSn₃(110) on 3 of AlTaO₄(010), with [001] along [001], in 63.6 Å² and 176 atoms; the film is strained by −0.7% and −1.0% in the plane and +1.0% along its normal", "values": {"electron_barrier_eV": 0.67, "hole_barrier_eV": 4.31, "work_of_separation_J_per_m2": 0.87, "shortest_distance_across_A": 2.48, "interface_dipole_eV": -0.09}, "standard_errors": {}, "definitions": {"electron_barrier_eV": "The substrate's conduction edge less the Fermi level.", "hole_barrier_eV": "The Fermi level less the substrate's valence edge.", "work_of_separation_J_per_m2": "The energy to part the interface into two relaxed slabs, with the film still strained.", "shortest_distance_across_A": "The shortest distance between an atom of the substrate and one of the film.", "interface_dipole_eV": "How far joining raises the film's levels against the substrate's, from where a common vacuum level puts them."}, "search": ["the learned potential PET-MAD, with D3's dispersion, relaxed 30 placings of 3 pairs of endings, and has a work of separation of 1.07 J/m² for this one", "AlTaO₄ ends, before relaxing and in one cell of its face, in AlO₂, TaO₂ at 1.4 Å, TaO₂ at 2.9 Å", "LaSn₃ ends, before relaxing and in one cell of its face, in LaSn, Sn₂ at 1.7 Å"], "other_endings": ["in the same DFT with LaSn₃ ending in Sn, LaSn at 1.7 Å (the cut goes through a plane of Sn₂, and leaves it partly filled, with Sn), which ranks 0.33 J/m² behind: electron barrier 1.02 eV, hole barrier 3.96 eV, dipole +0.37 eV and work of separation 0.57 J/m², with a bare work function of 4.15 eV for LaSn₃ and La–O nearest across (its joined cell's furthest atom, of La, moved 1.66 Å; less sure, for a rearranged joined cell)", "in the same DFT with LaSn₃ ending in Sn₂, LaSn at 1.7 Å, which ranks 0.37 J/m² behind: electron barrier 1.48 eV, hole barrier 3.51 eV, dipole +0.00 eV and work of separation 0.51 J/m², with a bare work function of 4.23 eV for LaSn₃ and Sn–O nearest across (its joined cell's furthest atom, of Sn, moved 0.34 Å)"], "bonding": "shortest distance across 2.48 Å (La–O, the film's atom first); contacts within 1.17 times their covalent radii and 0.7 Å of both atoms' shortest: La–O 6.3 per nm² at 2.48–2.62 Å, Sn–Al 3.1 per nm² at 2.81–3.04 Å", "structure": {"cell_A": [[0.0, 4.749, 0.0], [-13.388, 0.0, 0.0], [0.0, 0.0, 50.4]], "symbols": "O O Al Ta O O O O Ta Al O O O O Al Ta O O O O Ta Al O O O O Al Ta O O O O Ta Al O O O O Al Ta O O O O Ta Al O O O O Al Ta O O O O Ta Al O O O O Al Ta O O O O Ta Al O O O O Al Ta O O O O Ta Al O O O O Al Ta O O O O Ta Al O O O O Al Ta O O O O Ta Al O O O O Al Ta O O O O Ta Al O O O O Al Ta O O O O Ta Al O O O O Al Ta O O O O Ta Al O O Sn Sn La Sn Sn Sn La Sn Sn Sn La Sn Sn Sn La Sn Sn Sn La Sn Sn Sn La Sn Sn Sn La Sn Sn Sn La Sn", "substrate_atoms": 144, "positions_from_the_learned_potential_A": [[-7.74, 4.62, 7.64], [-5.64, 2.5, 7.64], [-8.92, 1.19, 8.01], [-6.69, 3.56, 8.83], [-7.96, 2.09, 9.19], [-5.43, 0.29, 9.19], [-7.69, 4.4, 10.56], [-5.7, 2.72, 10.56], [-8.93, 1.19, 10.87], [-6.69, 3.56, 11.93], [-7.74, 2.02, 12.07], [-5.65, 0.36, 12.07], [-5.66, 2.74, 13.35], [-7.73, 4.39, 13.35], [-6.69, 1.19, 13.44], [-8.93, 3.56, 14.6], [-5.68, 0.39, 14.81], [-7.7, 1.99, 14.81], [-5.47, 2.76, 16.23], [-7.91, 4.36, 16.23], [-6.69, 1.19, 16.44], [-8.93, 3.56, 17.61], [-5.5, 0.36, 17.69], [-7.89, 2.01, 17.69], [-7.89, 4.39, 18.98], [-5.5, 2.74, 18.98], [-8.93, 1.19, 19.07], [-6.69, 3.56, 20.23], [-7.91, 1.99, 20.44], [-5.47, 0.39, 20.44], [-7.7, 4.36, 21.86], [-5.68, 2.76, 21.86], [-8.93, 1.19, 22.07], [-6.69, 3.56, 23.24], [-7.73, 2.01, 23.32], [-5.66, 0.36, 23.32], [-5.65, 2.75, 24.66], [-7.72, 4.4, 24.6], [-6.69, 1.2, 24.68], [-8.92, 3.56, 25.76], [-5.7, 0.4, 26.12], [-7.7, 2.03, 26.08], [-5.43, 2.68, 27.55], [-7.94, 4.42, 27.44], [-6.7, 1.2, 27.75], [-8.94, 3.56, 28.61], [-5.73, 0.21, 28.97], [-7.86, 2.2, 29.08], [-3.28, 4.62, 7.64], [-1.18, 2.5, 7.64], [-4.46, 1.19, 8.01], [-2.23, 3.56, 8.83], [-3.5, 2.09, 9.19], [-0.96, 0.29, 9.19], [-3.22, 4.4, 10.56], [-1.24, 2.72, 10.56], [-4.46, 1.19, 10.87], [-2.23, 3.56, 11.93], [-3.27, 2.02, 12.07], [-1.19, 0.36, 12.07], [-1.19, 2.74, 13.35], [-3.27, 4.39, 13.35], [-2.23, 1.19, 13.44], [-4.46, 3.56, 14.6], [-1.22, 0.39, 14.81], [-3.24, 1.99, 14.81], [-1.01, 2.76, 16.23], [-3.45, 4.36, 16.23], [-2.23, 1.19, 16.44], [-4.46, 3.56, 17.61], [-1.04, 0.36, 17.69], [-3.42, 2.01, 17.69], [-3.42, 4.39, 18.98], [-1.04, 2.74, 18.98], [-4.46, 1.19, 19.07], [-2.23, 3.56, 20.23], [-3.45, 1.99, 20.44], [-1.01, 0.39, 20.44], [-3.24, 4.36, 21.86], [-1.22, 2.76, 21.86], [-4.46, 1.19, 22.07], [-2.23, 3.56, 23.24], [-3.27, 2.01, 23.32], [-1.19, 0.36, 23.32], [-1.19, 2.73, 24.65], [-3.27, 4.38, 24.65], [-2.23, 1.18, 24.67], [-4.48, 3.6, 25.88], [-1.23, 0.36, 26.1], [-3.23, 2.0, 26.11], [-0.92, 2.7, 27.57], [-3.55, 4.4, 27.59], [-2.25, 1.19, 27.68], [-4.54, 3.51, 28.89], [-1.28, 0.16, 29.03], [-3.16, 2.16, 29.07], [-12.21, 4.62, 7.64], [-10.1, 2.5, 7.64], [-13.39, 1.19, 8.01], [-11.16, 3.56, 8.83], [-12.42, 2.09, 9.19], [-9.89, 0.29, 9.19], [-12.15, 4.4, 10.56], [-10.16, 2.72, 10.56], [-0.0, 1.19, 10.87], [-11.16, 3.56, 11.93], [-12.2, 2.02, 12.07], [-10.11, 0.36, 12.07], [-10.12, 2.74, 13.35], [-12.19, 4.39, 13.35], [-11.16, 1.19, 13.44], [0.0, 3.56, 14.6], [-10.15, 0.39, 14.81], [-12.17, 1.99, 14.81], [-9.94, 2.76, 16.23], [-12.38, 4.36, 16.23], [-11.16, 1.19, 16.44], [0.0, 3.56, 17.61], [-9.96, 0.36, 17.69], [-12.35, 2.01, 17.69], [-12.35, 4.39, 18.98], [-9.96, 2.74, 18.98], [0.0, 1.19, 19.07], [-11.16, 3.56, 20.23], [-12.38, 1.99, 20.44], [-9.94, 0.39, 20.44], [-12.17, 4.36, 21.86], [-10.15, 2.76, 21.86], [0.0, 1.19, 22.07], [-11.16, 3.56, 23.24], [-12.19, 2.01, 23.32], [-10.12, 0.36, 23.32], [-10.13, 2.73, 24.6], [-12.2, 4.37, 24.65], [-11.16, 1.18, 24.68], [-13.39, 3.54, 25.87], [-10.16, 0.36, 26.09], [-12.14, 1.99, 26.11], [-9.91, 2.7, 27.43], [-12.42, 4.45, 27.55], [-11.15, 1.18, 27.74], [-13.35, 3.61, 28.85], [-9.95, 0.23, 29.05], [-12.12, 2.24, 28.97], [-7.29, 3.41, 42.75], [-3.47, 3.42, 42.76], [-5.38, 1.04, 41.19], [-8.73, 1.04, 41.34], [-3.73, 3.41, 39.51], [-7.02, 3.41, 39.51], [-8.73, 1.03, 37.88], [-5.38, 1.04, 37.88], [-7.06, 3.41, 36.17], [-3.71, 3.41, 36.17], [-5.4, 1.06, 34.48], [-8.79, 1.13, 34.5], [-3.38, 3.47, 33.11], [-7.33, 3.53, 33.0], [-8.71, 1.09, 31.12], [-5.32, 2.35, 31.33], [-0.59, 3.41, 42.75], [-10.16, 3.42, 42.76], [-12.07, 1.04, 41.19], [-2.03, 1.04, 41.34], [-10.43, 3.41, 39.51], [-0.33, 3.41, 39.51], [-2.03, 1.03, 37.88], [-12.07, 1.04, 37.88], [-0.36, 3.41, 36.17], [-10.4, 3.41, 36.17], [-12.08, 0.98, 34.53], [-1.98, 1.1, 34.54], [-10.46, 3.36, 32.58], [-0.29, 3.25, 32.53], [-2.17, 0.99, 31.11], [-12.18, 0.71, 31.16]], "relaxed_positions_A": [[-7.74, 4.62, 7.64], [-5.64, 2.5, 7.64], [-8.92, 1.19, 8.01], [-6.69, 3.56, 8.83], [-7.96, 2.09, 9.19], [-5.43, 0.29, 9.19], [-7.69, 4.4, 10.56], [-5.7, 2.72, 10.56], [-8.93, 1.19, 10.87], [-6.69, 3.56, 11.93], [-7.74, 2.02, 12.07], [-5.65, 0.36, 12.07], [-5.66, 2.74, 13.35], [-7.73, 4.39, 13.35], [-6.69, 1.19, 13.44], [-8.93, 3.56, 14.6], [-5.68, 0.39, 14.81], [-7.7, 1.99, 14.81], [-5.47, 2.76, 16.23], [-7.91, 4.36, 16.23], [-6.69, 1.19, 16.44], [-8.93, 3.56, 17.61], [-5.5, 0.36, 17.69], [-7.89, 2.01, 17.69], [-7.89, 4.39, 18.98], [-5.5, 2.74, 18.98], [-8.93, 1.19, 19.07], [-6.69, 3.56, 20.23], [-7.91, 1.99, 20.44], [-5.47, 0.39, 20.44], [-7.7, 4.36, 21.86], [-5.68, 2.76, 21.86], [-8.93, 1.19, 22.07], [-6.69, 3.56, 23.24], [-7.73, 2.01, 23.32], [-5.66, 0.36, 23.32], [-5.64, 2.75, 24.63], [-7.72, 4.4, 24.57], [-6.68, 1.2, 24.71], [-8.92, 3.56, 25.77], [-5.71, 0.38, 26.09], [-7.71, 2.01, 26.06], [-5.43, 2.67, 27.52], [-7.95, 4.4, 27.44], [-6.71, 1.19, 27.76], [-8.94, 3.54, 28.64], [-5.71, 0.19, 28.94], [-7.86, 2.15, 29.05], [-3.28, 4.62, 7.64], [-1.18, 2.5, 7.64], [-4.46, 1.19, 8.01], [-2.23, 3.56, 8.83], [-3.5, 2.09, 9.19], [-0.96, 0.29, 9.19], [-3.22, 4.4, 10.56], [-1.24, 2.72, 10.56], [-4.46, 1.19, 10.87], [-2.23, 3.56, 11.93], [-3.27, 2.02, 12.07], [-1.19, 0.36, 12.07], [-1.19, 2.74, 13.35], [-3.27, 4.39, 13.35], [-2.23, 1.19, 13.44], [-4.46, 3.56, 14.6], [-1.22, 0.39, 14.81], [-3.24, 1.99, 14.81], [-1.01, 2.76, 16.23], [-3.45, 4.36, 16.23], [-2.23, 1.19, 16.44], [-4.46, 3.56, 17.61], [-1.04, 0.36, 17.69], [-3.42, 2.01, 17.69], [-3.42, 4.39, 18.98], [-1.04, 2.74, 18.98], [-4.46, 1.19, 19.07], [-2.23, 3.56, 20.23], [-3.45, 1.99, 20.44], [-1.01, 0.39, 20.44], [-3.24, 4.36, 21.86], [-1.22, 2.76, 21.86], [-4.46, 1.19, 22.07], [-2.23, 3.56, 23.24], [-3.27, 2.01, 23.32], [-1.19, 0.36, 23.32], [-1.19, 2.74, 24.62], [-3.27, 4.38, 24.62], [-2.23, 1.19, 24.71], [-4.47, 3.59, 25.89], [-1.23, 0.36, 26.08], [-3.23, 2.0, 26.09], [-0.9, 2.71, 27.57], [-3.55, 4.4, 27.57], [-2.23, 1.19, 27.71], [-4.55, 3.48, 28.9], [-1.29, 0.16, 29.02], [-3.16, 2.16, 29.04], [-12.21, 4.62, 7.64], [-10.1, 2.5, 7.64], [-13.39, 1.19, 8.01], [-11.16, 3.56, 8.83], [-12.42, 2.09, 9.19], [-9.89, 0.29, 9.19], [-12.15, 4.4, 10.56], [-10.16, 2.72, 10.56], [-0.0, 1.19, 10.87], [-11.16, 3.56, 11.93], [-12.2, 2.02, 12.07], [-10.11, 0.36, 12.07], [-10.12, 2.74, 13.35], [-12.19, 4.39, 13.35], [-11.16, 1.19, 13.44], [0.0, 3.56, 14.6], [-10.15, 0.39, 14.81], [-12.17, 1.99, 14.81], [-9.94, 2.76, 16.23], [-12.38, 4.36, 16.23], [-11.16, 1.19, 16.44], [0.0, 3.56, 17.61], [-9.96, 0.36, 17.69], [-12.35, 2.01, 17.69], [-12.35, 4.39, 18.98], [-9.96, 2.74, 18.98], [0.0, 1.19, 19.07], [-11.16, 3.56, 20.23], [-12.38, 1.99, 20.44], [-9.94, 0.39, 20.44], [-12.17, 4.36, 21.86], [-10.15, 2.76, 21.86], [0.0, 1.19, 22.07], [-11.16, 3.56, 23.24], [-12.19, 2.01, 23.32], [-10.12, 0.36, 23.32], [-10.12, 2.72, 24.57], [-12.2, 4.37, 24.62], [-11.16, 1.18, 24.72], [-13.38, 3.53, 25.88], [-10.14, 0.36, 26.06], [-12.14, 2.0, 26.09], [-9.9, 2.71, 27.42], [-12.43, 4.47, 27.51], [-11.14, 1.18, 27.76], [-13.3, 3.65, 28.89], [-9.96, 0.24, 29.02], [-12.12, 2.24, 28.92], [-7.32, 3.45, 42.8], [-3.51, 3.46, 42.8], [-5.42, 1.08, 41.23], [-8.76, 1.08, 41.39], [-3.77, 3.45, 39.56], [-7.06, 3.45, 39.56], [-8.76, 1.07, 37.92], [-5.42, 1.07, 37.92], [-7.1, 3.45, 36.21], [-3.75, 3.45, 36.22], [-5.41, 1.1, 34.54], [-8.8, 1.18, 34.52], [-3.5, 3.51, 33.11], [-7.29, 3.54, 33.0], [-8.74, 1.08, 31.17], [-5.35, 2.22, 31.28], [-0.63, 3.45, 42.8], [-10.2, 3.46, 42.8], [-12.11, 1.08, 41.23], [-2.07, 1.08, 41.39], [-10.46, 3.45, 39.56], [-0.37, 3.45, 39.56], [-2.07, 1.07, 37.92], [-12.11, 1.07, 37.92], [-0.4, 3.45, 36.21], [-10.44, 3.45, 36.22], [-12.11, 1.0, 34.49], [-2.02, 1.16, 34.58], [-10.51, 3.32, 32.6], [-0.34, 3.24, 32.58], [-2.2, 1.0, 31.18], [-12.22, 0.59, 31.17]], "largest_force_eV_per_A": 0.076}, "run_times": ["structure search with the learned potential PET-MAD and D3 (176 atoms): 308 s on 16 vCPUs (Intel Xeon).", "r²SCAN+rVV10 potentials and edges of a bulk crystal in our DFT code (24 atoms): 7 s on 16 vCPUs (AMD EPYC).", "HSE06 band edges of a bulk crystal in our DFT code (24 atoms): 12 s on 60 vCPUs (AMD EPYC).", "r²SCAN+rVV10 relaxation of a slab in our DFT code, 7 runs (32 to 176 atoms): 40 to 1,218 s each on 16 vCPUs (AMD EPYC, Intel Xeon).", "r²SCAN+rVV10 single point of a slab in our DFT code, 3 runs (176 atoms): 234 to 417 s each on 60 vCPUs (AMD EPYC, Intel Xeon).", "r²SCAN+rVV10 single point of a slab in our DFT code, 4 runs (32 to 144 atoms): 50 to 198 s each on 16 vCPUs (AMD EPYC)."]}